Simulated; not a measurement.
{"property": "ideal shear strength", "host": "PtCoO2", "host_structure": "delafossite", "load": "shear on (0 0 0 1) along [-1 2 -1 0]", "series": ["Ideal strengths of delafossite PtCoO2", "The ideal strength of delafossite crystals in shear on (0 0 0 1) along [-1 2 -1 0]"], "definition": "The crystal's (0 0 0 1) planes, whose normal is z, are sheared evenly towards [-1 2 -1 0], which is x, with its atoms and the other five stresses relaxed. The ideal strength is the first peak of the true stress against the engineering strain, along a path that keeps the cell's periodicity and the symmetry that the load leaves. It is an upper bound for a crystal with no defects, and real ones usually fail far below it.", "method": "r²SCAN and PBEsol each relaxed the crystal and followed its own path, in VASP 6.6.1 (a patched build), in a cell of 4 atoms with 5,324 k-points and Methfessel–Paxton smearing of 0.2 eV. All values are from plane waves to 600 eV and the PAW datasets Pt_sv_GW, Co_sv_GW and O_GW_new. Stresses were corrected for the basis's Pulay stress. An optimiser of ours relaxed whatever the load's symmetry leaves free, until what was left should change the stress by about 1% or 0.02 GPa, though a point, even the peak, can be some 6% high where the crystal is about to give way. The highest point was then nudged, within that symmetry, and relaxed again more tightly. A fall of under 2% or 0.12 GPa isn't counted as a peak. The peak is the highest calculated point, so its strain can be off by half a step, and its stress can be about 2% low. The runs had no spin. r²SCAN's path was tested near its highest stress, and further back if it was unstable there. The test took the phonons by finite displacements (Phonopy), at the 2 wavevectors of a supercell of 8 atoms with 756 k-points, and long waves in every direction from the elastic constants under that stress. It misses instabilities at other wavevectors, and any that has healed by that strain. Wavevectors are in the conventional cell's reciprocal vectors. There is no spin–orbit coupling, zero-point motion or temperature.", "known_errors": "On the cases calculated so far, the main method missed its check against published measurements, most of them taken from abstracts or at second hand: a crystal's lowest limit in shear differed from the stress at an indenter's first pop-in by 38% (1.9 GPa) at the median of 22 crystals, and was the higher in 12, and the order was right in 83% of the pairs whose measurements differ by over 30%. In a sample of cases, a finer k-mesh with less smearing moved most peaks by under 1%, but several metals' by up to 7%. Where a curve pauses, the mesh can also decide whether that pause counts as the first peak, and so change the value severalfold. Single points in a second code, our DFT code, on the same structures gave most peak stresses within 2%, and all over 1 GPa within 6%. A metal's first slope is less certain than its peak. ", "doubts": ["Some of these results are doubtful; see the notes after them."], "peak_stress_GPa": {"r2SCAN": 35.2, "PBEsol": 30.9, "RPBE": null}, "agreement": "The methods span 4.3 GPa, or 13% of their mean size.", "strain_at_the_peak_percent": {"r2SCAN": 36.3, "PBEsol": 35.0, "RPBE": null}, "how_the_path_ends": {"r2SCAN and PBEsol": "The stress passes through a smooth peak."}, "earlier_instability": "In r²SCAN no tested phonon or long wave is clearly unstable at a strain of 35.0%, where the stress is 99% of its highest.", "peak_stress_over_modulus_under_this_load_r2SCAN": 0.412, "unstrained_crystal": {"space_group": "R-3m (166)", "conventional_cell_to_which_the_indices_refer": {"r2SCAN": {"a_ang": 2.823, "c_ang": 17.803, "gamma": 120.0}, "PBEsol": {"a_ang": 2.81, "c_ang": 17.712, "gamma": 120.0}}, "modulus_under_this_load_from_the_elastic_constants_r2SCAN_GPa": 85, "the_same_from_a_parabola_through_the_path's_first_three_points_r2SCAN_GPa": 84, "structure_r2SCAN": {"cell_ang": [[0.0, -1.63, 5.934], [1.411, 0.815, 5.934], [-1.411, 0.815, 5.934]], "atoms_ang": ["Pt 0.000 0.000 0.000", "Co 0.000 0.000 8.902", "O 0.000 0.000 1.999", "O 0.000 0.000 15.804"]}}, "path_r2SCAN": {"columns": ["strain_percent", "stress_GPa", "energy_meV_per_atom", "volume_change_percent", "strain_along_z_percent", "the_Pt–O_bond_that_stretches_most_ang"], "rows": ["0.0 | 0.0 | 0.0 | 0.0 | 0.0 | 1.999", "1.4 | 1.19 | 0.5 | 0.0 | 0.0 | 1.999", "3.5 | 2.99 | 3.3 | 0.0 | 0.0 | 2.0", "7.0 | 6.06 | 13.4 | -0.1 | -0.2 | 2.003", "10.5 | 9.26 | 30.6 | -0.3 | -0.3 | 2.007", "14.0 | 12.7 | 55.1 | -0.5 | -0.6 | 2.014", "17.5 | 16.2 | 87.6 | -0.8 | -0.8 | 2.023", "21.0 | 20.0 | 128.4 | -1.0 | -1.1 | 2.035", "24.5 | 23.9 | 178.2 | -1.3 | -1.2 | 2.052", "28.0 | 27.9 | 237.5 | -1.5 | -1.3 | 2.073", "31.5 | 31.7 | 306.3 | -1.7 | -1.1 | 2.102", "35.0 | 34.7 | 384.0 | -1.7 | -0.6 | 2.143", "36.3 | 35.2 | 415.7 | -1.6 | -0.2 | 2.169", "38.5 | 34.3 | 468.7 | -1.4 | 1.1 | 2.231", "42.0 | 10.6 | 529.2 | 2.4 | 9.2 | 2.545"]}, "tests_of_stability_r2SCAN": {"columns": ["strain_percent", "lowest_phonon", "stiffness_of_the_softest_long_wave_GPa"], "rows": ["35.0 | 3.14 THz at Γ | 45.3"]}, "path_PBEsol_strain_percent_and_stress_GPa": "0.0 0.0; 1.4 1.16; 3.5 2.92; 7.0 5.88; 10.5 8.92; 14.0 12.1; 17.5 15.4; 21.0 18.9; 24.5 22.4; 28.0 25.9; 31.5 29.1; 35.0 30.9; 36.8 30.7; 38.5 26.1", "at_the_highest_stress_r2SCAN": {"space_group": "P-1 (2)", "stresses_xx_yy_zz_yz_xz_xy_GPa_tension_positive": [0.0, 0.0, 0.0, 0.0, 35.2, 0.0], "bonds_in_the_cell_with_their_lengths_unstrained_and_here_ang": ["2 Pt–O: 2.00 to 2.17", "2 Co–O: 1.90 to 1.99", "2 Co–O: 1.90 to 1.91", "2 Co–O: 1.90 to 1.84"], "structure": {"cell_ang": [[2.09, -1.742, 5.925], [3.57, 0.719, 5.925], [0.808, 0.719, 5.925]], "atoms_ang": ["Pt 0.000 0.000 0.000", "Co 3.234 -0.152 8.887", "O 0.944 -0.018 1.953", "O 5.524 -0.286 15.821"]}}, "notes_on_the_results": {"doubts": ["RPBE gave no result. Its run crashed, or ran out of time or memory.", "At the highest stress, r²SCAN has a state with moments of up to 0.12 μB that is 1.2 meV an atom lower. On the same structure its stress is about 35.2 GPa, against 35.2 without spin."]}, "run_times": ["r²SCAN relaxation of the crystal, in VASP (4 atoms): 6,281 s on 16 vCPUs (AMD EPYC).", "r²SCAN relaxations along the path, in VASP, 15 runs (4 atoms): 2,500 to 16,887 s each on 16 vCPUs (AMD EPYC, Intel Xeon).", "r²SCAN single point at the peak, and a trial of moments, in VASP (4 atoms): 28,904 s on 16 vCPUs (AMD EPYC).", "r²SCAN phonons and stiffness of the unstrained crystal, in VASP (32 atoms): 22,927 s on 32 vCPUs (AMD EPYC).", "r²SCAN phonons and stiffness of the strained crystal, in VASP (8 atoms): 17,047 s on 32 vCPUs (AMD EPYC).", "PBEsol relaxation of the crystal, in VASP (4 atoms): 387 s on 16 vCPUs (AMD EPYC).", "PBEsol relaxations along the path, in VASP, 12 runs (4 atoms): 1,238 to 2,198 s each on 16 vCPUs (AMD EPYC, Intel Xeon).", "RPBE relaxation of the crystal, in VASP (4 atoms): 739 s on 16 vCPUs (AMD EPYC).", "RPBE relaxations along the path, in VASP, 9 runs (4 atoms): 1,367 to 2,753 s each on 16 vCPUs (AMD EPYC, Intel Xeon).", "relaxations along the path, in VASP, with no result as it passed its time limit: 36,004 s on 16 vCPUs (Intel Xeon).", "relaxations along the path, in VASP, with no result as it passed its time limit: 36,004 s on 32 vCPUs (Intel Xeon)."]}